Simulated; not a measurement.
{"formula": "SrAu5Ga", "space_group": "I-4m2", "property": "orbital make-up of the electronic states", "method": {"name": "r²SCAN, with Löwdin's projections of the states", "program": "our DFT code", "known_error": "In our tests on 61 crystals, our DFT code and VASP agreed within 0.05 eV on a centre and 1 point on a share nine times in ten, but another choice of orbitals often changes a share by 10 to 60% of itself, and typically moves a centre by 0.1 eV, or by 0.3 for an early metal's d and 0.7 for a metal's p."}, "notes": ["Our DFT code projects the states on free atoms' orbitals, made orthogonal by Löwdin's method, and our own script averages over energy, so counts and shares are approximate.", "A shell's centre is the mean energy of the middle 80% of its filled states, over all its element's atoms, and its marks are the means around their 10% and 90% points. Its count includes its share of the bonds, so a formally empty shell has one too.", "Energies are from the Fermi level, and states are counted down to −12 eV, or −17 for Ga 4s and Ga 4p. A shell may have gaps between its marks, so its centre is a mean and needn't be a level. Weight in a distant band can pull a mark far out, and the centre too.", "Densities of states are of both spins, and are converged to about 5%, except beside narrow peaks and in dips. Those at the Fermi level are averaged over about 0.1 eV, so beside a steep edge they take in its tail.", "The rest of the states lies in shells that aren't named, such as most elements' outer s, or in no orbital, as between the atoms. Most metals' empty p shells aren't projected on, so their neighbours' counts and shares take in part of that weight.", "The empty d shell of Sr is projected on for the shares, and not for the counts.", "The d shell of Sr is wide enough to take in part of the neighbours' states, so its weight at the Fermi level can be too high.", "These states are calculated without spin–orbit coupling, which would split Au 5d."], "structure": {"cell": {"a": 7.218, "c": 5.325}, "sites": [["Sr", "2a", 0, 0, 0], ["Au", "2c", 0, 0.5, 0.25], ["Au", "8g", 0.3056, 0.3056, 0], ["Ga", "2d", 0, 0.5, 0.75]], "relaxed_in": "r²SCAN", "starting_structure": "a guess, made by putting other elements into another crystal's structure, and relaxing or resizing it with learned potentials"}, "values": {"filled_shells": {"Au 5d": {"electrons_per_atom": 9.7, "centre_eV": -4.57, "lower_mark_eV": -6.1, "upper_mark_eV": -2.8}, "Ga 4s": {"electrons_per_atom": 1.5, "centre_eV": -6.52, "lower_mark_eV": -9.1, "upper_mark_eV": -1.4}, "Ga 4p": {"electrons_per_atom": 2.5, "centre_eV": -3.94, "lower_mark_eV": -6.9, "upper_mark_eV": -0.6}}, "states_at_the_fermi_level_per_eV_per_atom": 0.31, "mean_states_per_eV_per_atom_in_ranges_from_the_fermi_level": {"−1.5 to 0 eV": 0.27, "−0.3 to 0 eV": 0.34, "0 to 0.3 eV": 0.28, "0 to 1.5 eV": 0.33}, "shares_at_the_fermi_level_percent": {"Sr 4d": 22, "Ga 4p": 18, "Au 5d": 18, "Ga 4s": 5, "the rest": 37}, "states_at_the_fermi_level_per_eV_per_atom_of_its_element": {"Sr 4d": 0.48, "Au 5d": 0.078, "Ga 4s": 0.11, "Ga 4p": 0.4}}, "ground_state": {"method": "r²SCAN", "program": "our DFT code", "energy_above_hull_meV_per_atom": 27, "magnetic_order": "none"}, "notes_on_the_results": {"notes": ["Within 1.5 eV of the Fermi level the density of states, per eV and atom and averaged over about 0.1 eV, is highest (0.38) at +0.60 eV. Within 1.5 eV of the Fermi level it is lowest (0.15) at −0.95 eV."]}, "run_times": {"this_property": ["Our DFT code, r²SCAN single point with density of states, 2 runs (7 atoms, 8×8×8 k-mesh, 15×15×15 k-mesh for the density of states): 30 to 33 s each on 16 vCPUs (AMD EPYC).", "Of these, the runs added for the analysis of the shells (methods run: r²SCAN) used 8.8 vCPU-minutes.", "Of these, the runs added for the analysis of the Fermi level (methods run: r²SCAN) used 8.0 vCPU-minutes.", "A calculation may also rest on runs that weren't added for it."]}}